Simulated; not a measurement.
{"property": "cleavage", "host": "BaTiO3", "host_structure": "tetragonal perovskite", "plane": "(0 0 1)", "series": ["The cleavage of tetragonal perovskite BaTiO3", "The cleavage of tetragonal perovskite crystals on (0 0 1)"], "definition": "The work of separation is the energy to part the crystal at a cut, per unit area, and so is the sum of the two new faces' energies. The rigid one moves the two sides apart with no atom relaxed, and the traction is its slope with the opening. The cut is the one with the lowest relaxed work that was found in the plane's own cell, and the lowest work also counts any wider cell that was searched. Griffith's toughness is the stress intensity at which a sharp mode-I crack on this plane releases the lowest work, by anisotropic elasticity in plane strain. It is given as a range over the directions of the crack's front. It leaves out lattice trapping and plastic flow, so a ductile metal's real toughness is far higher. The z axis is the plane's normal, so a slab's upper face is (0 0 1).", "method": "r²SCAN in VASP 6.6.1 (a patched build), on 20 atoms that are 16.5 Å thick, in a cell of 3.97 × 3.97 Å, with about 12.5 Å of vacuum once they're apart. The learned potential PET-MAD ranked 8 cuts of the plane's own cell, and searched the lowest for other forms, in 128 relaxations from shakes and bursts of heat. It searched 2 doubled cells and the 2×2 one likewise, for reconstructions and stepped cuts, in 5430 more. r²SCAN then relaxed the starts that are listed, and every value and structure here is DFT's. No atom was added or removed, and a reconstruction of a longer period would be missed. Forms in which N or O pairs as in a molecule were left out, where there was any other. Proposed forms in which a layer peels off were left out, since in a metastable crystal they begin another phase. So were clean faces on which the search's heat or hard shakes had put an atom on another element's site, or sunk one metal below another, which takes diffusion. The slab's middle, with 5 of its atoms, was held as in the crystal. The rest was relaxed on 16 k-points, and the energy is on 32 k-points, with Gaussian smearing of 0.07 eV and, where its faces differ, a dipole correction. A relaxation had that only if the slab has a gap and its two vacuum levels differ by over 1 eV. The closed cell has the same points in the plane, and its cut was opened by lengthening its third vector. All values are from plane waves to 600 eV and the PAW datasets Ba_sv_GW, Ti_sv_GW and O_GW_new. Stresses were corrected for the basis's Pulay stress. Moments, parallel on each face, were tried on the atoms that lose bonds, in the rigid cut and in any low slab with a gap under 0.6 eV. A magnetic state is given if it's over 4 meV lower, so where moments are just setting in, a traction can be too high by a few per cent of the peak. PBEsol and r²SCAN+rVV10 repeated the key energies, and the traction at r²SCAN's peak, as single points on its structures, strained to their own lattices, but for r²SCAN+rVV10, which is on r²SCAN's. HSE06 repeated the relaxed work on the unstrained structures and 16 k-points, with r²SCAN's change to the finer mesh added. The other functionals had the starting moments of r²SCAN's magnetic states, and tried no others. Bader's charges are from critic2. Neighbours are listed out to 2.43 Å, or to 1.22 times the nearest one's distance if that is more, and gaps are those on the k-mesh. There is no spin–orbit coupling, zero-point motion or temperature.", "known_errors": "On the cases calculated so far, the main method missed its check against published measurements, most of them taken from abstracts or at second hand: Griffith's toughness was off by 31% (0.18 MPa√m) at the median of 37 measured planes of brittle crystals, and too low in 25, and the order was right in 92% of the pairs whose measurements differ by over 30%. The plane of lowest toughness was one that is seen to cleave most readily in 36 of 47 crystals. In a sample of planes, a finer k-mesh or a thicker slab moved the work by under 1%, but by 3% where a face reconstructs deeply. Single points in a second code, our DFT code, on the same structures gave most works within 2%, and all within about 4%. With dispersion a slab still attracts its images: twice the vacuum raised such functionals' works by up to 0.013 J/m², which is 3% of a layered crystal's. A harder search of the wider cells was then added wherever a wider form competes, except in metallic elements, but such a plane may have a still lower one. The traction is that of the cut of the lowest rigid work, and on the learned potential another cut's peak is over 10% lower in 4% of planes.", "doubts": ["Some of these results are doubtful; see the notes after them."], "rigid_work_of_separation_J_per_m2": {"r2SCAN": 3.1, "PBEsol": 2.94, "r2SCAN+rVV10": 3.51}, "relaxed_work_of_separation_J_per_m2": {"r2SCAN": 2.71, "PBEsol": 2.48, "r2SCAN+rVV10": 3.1, "HSE06": 2.59}, "relaxed_work_of_separation_in_a_wider_cell_J_per_m2": {"r2SCAN": 2.14, "PBEsol": 2.02, "r2SCAN+rVV10": 2.62, "HSE06": null}, "agreement_on_the_lowest_work": "The methods span 0.6 J/m², or 27% of their mean size.", "peak_traction_GPa": {"r2SCAN": 13.3, "PBEsol": 13.3, "r2SCAN+rVV10": 14.8}, "agreement_on_the_traction": "The methods span 1.5 GPa, or 11% of their mean size.", "opening_at_the_peak_r2SCAN_ang": 0.6, "cut": {"bonds_broken_in_the_cell": "4 Ba–O of 2.79 Å", "outermost_atoms": "2 O on the upper face and 1 Ba on the lower", "gap_between_its_atomic_planes_ang": 1.97, "bonds_broken_per_nm2": 25.4, "rigid_work_per_broken_bond_r2SCAN_eV": 0.76}, "perfect_crystal_r2SCAN": {"space_group": "P4mm (99)", "conventional_cell_to_which_the_indices_refer": {"a_ang": 3.971, "c_ang": 4.118}, "gap_eV": 2.22, "atoms": [{"element": "Ba", "neighbours_ang": "4 O at 2.795, 4 O at 2.813, 4 O at 2.928", "bader_charge_e": 1.57}, {"element": "O", "neighbours_ang": "1 Ti at 1.818, 1 Ti at 2.300", "bader_charge_e": -1.26}, {"element": "Ti", "neighbours_ang": "1 O at 1.818, 4 O at 1.993, 1 O at 2.300", "bader_charge_e": 2.29}, {"element": "O", "neighbours_ang": "2 Ti at 1.993", "bader_charge_e": -1.3}]}, "rigid_opening_r2SCAN": {"columns": ["opening_ang", "energy_J_per_m2", "traction_GPa", "gap_eV", "largest_moment_muB"], "rows": ["0 | 0.0 | -0.05 | 2.22 | –", "0.15 | 0.06 | 7.18 | 2.03 | –", "0.3 | 0.201 | 11.1 | 1.81 | –", "0.45 | 0.383 | 12.8 | 1.58 | –", "0.6 | 0.581 | 13.3 | 1.35 | –", "0.8 | 0.846 | 12.9 | 1.03 | –", "1.05 | 1.155 | 11.6 | 0.62 | –", "1.4 | 1.53 | 9.6 | 0.12 | –", "1.9 | 1.934 | 6.58 | 0.0 | –", "2.6 | 2.304 | 4.16 | 0.0 | –", "3.6 | 2.599 | 1.92 | 0.0 | 0.08", "apart | 3.098 | – | 0.0 | 0.18"]}, "starts_on_the_coarser_mesh_r2SCAN": [{"start": "the rigid cut", "work_J_per_m2": 2.77}, {"start": "the rigid cut", "cut": {"bonds_broken_in_the_cell": "1 Ti–O of 1.82 Å", "outermost_atoms": "1 O on the upper face and 1 Ti on the lower", "gap_between_its_atomic_planes_ang": 1.82}, "work_J_per_m2": 3.19}, {"start": "the potential's lowest", "work_J_per_m2": 2.71, "ended": "as the one given"}, {"start": "the potential's lowest", "cut": {"bonds_broken_in_the_cell": "1 Ti–O of 1.82 Å", "outermost_atoms": "1 O on the upper face and 1 Ti on the lower", "gap_between_its_atomic_planes_ang": 1.82}, "work_J_per_m2": 3.08}, {"start": "a shake of the best", "work_J_per_m2": 2.71}, {"start": "the potential's lowest", "cells": 4, "cut": "another, which is stepped", "work_J_per_m2": 2.14, "ended": "as the one given"}, {"start": "the potential's lowest", "cells": 2, "work_J_per_m2": 2.54}, {"start": "a shake of the best", "cells": 4, "cut": "another, which is stepped", "work_J_per_m2": 2.14}], "relaxed_slab_r2SCAN": {"slab_gap_eV": 0.0, "work_function_eV": {"upper_face": 6.31, "lower_face": 1.48}, "outermost_atoms_of_the_upper_face": [{"element": "O", "depth_ang": 0.0, "moved_outwards_ang": -0.08, "moved_sideways_ang": 0.12, "neighbours_ang": "1 Ti at 1.844, 1 Ti at 2.150", "bader_charge_e": -1.18}, {"element": "Ti", "depth_ang": 0.17, "moved_outwards_ang": -0.08, "moved_sideways_ang": 0.08, "neighbours_ang": "3 O at 1.845, 2 O at 2.150", "bader_charge_e": 2.25}, {"element": "Ba", "depth_ang": 2.01, "moved_outwards_ang": 0.06, "moved_sideways_ang": 0.02, "neighbours_ang": "1 O at 2.760, 2 O at 2.775, 2 O at 2.809, 2 O at 2.828, 1 O at 2.857, 4 O at 2.888, 1 Ti at 3.308, 2 Ti at 3.361", "bader_charge_e": 1.56}, {"element": "O", "depth_ang": 2.01, "moved_outwards_ang": -0.11, "moved_sideways_ang": 0.03, "neighbours_ang": "1 Ti at 1.847, 1 Ti at 2.134", "bader_charge_e": -1.27}], "outermost_atoms_of_the_lower_face": [{"element": "O", "depth_ang": 0.0, "moved_outwards_ang": -0.02, "moved_sideways_ang": 0.0, "neighbours_ang": "1 Ti at 1.866", "bader_charge_e": -1.34}, {"element": "Ba", "depth_ang": 0.03, "moved_outwards_ang": -0.22, "moved_sideways_ang": 0.0, "neighbours_ang": "4 O at 2.753, 4 O at 2.808, 4 Ti at 3.354", "bader_charge_e": 1.52}, {"element": "Ti", "depth_ang": 1.87, "moved_outwards_ang": -0.07, "moved_sideways_ang": 0.0, "neighbours_ang": "1 O at 1.866, 4 O at 1.987, 1 O at 2.168", "bader_charge_e": 2.27}, {"element": "O", "depth_ang": 1.94, "moved_outwards_ang": 0.02, "moved_sideways_ang": 0.0, "neighbours_ang": "2 Ti at 1.987", "bader_charge_e": -1.32}], "structure": {"cell_ang": [[3.971, 0.0, 0.0], [0.0, 3.971, 0.0], [0.0, 0.0, 27.0]], "atoms_ang": ["Ba 0.000 0.000 6.473", "O -1.984 -1.983 6.442", "Ti -1.986 -1.986 8.307", "O -1.985 0.002 8.380", "O 0.001 -1.984 8.380", "Ba 0.000 0.001 10.455", "O -1.985 -1.985 10.475", "Ti -1.986 -1.985 12.352", "O -1.986 0.000 12.520", "O 0.000 -1.985 12.520", "Ba 0.000 0.000 14.486", "O -1.986 -1.985 14.652", "Ti -2.054 -2.053 16.536", "O -1.953 0.051 16.608", "O 0.050 -1.952 16.608", "Ba -0.012 -0.011 18.664", "O -1.963 -1.962 18.666", "Ti -2.042 -2.041 20.510", "O -1.918 0.098 20.678", "O 0.097 -1.917 20.678"]}}, "slab_in_the_wider_cell_r2SCAN": {"cell": "7.94 × 7.94 Å", "sort": "a stepped cut, which shares the atoms otherwise between the sides", "slab_gap_eV": 1.49, "ionisation_energy_of_the_highest_filled_level_which_may_be_a_surface_state_eV": {"upper_face": 2.67, "lower_face": 3.78}, "outermost_atoms_of_the_upper_face": [{"element": "Ba", "depth_ang": 0.0, "neighbours_ang": "4 O at 2.479", "bader_charge_e": 1.49}, {"element": "O", "depth_ang": 1.52, "neighbours_ang": "1 Ti at 1.926, 1 Ti at 2.275", "bader_charge_e": -1.32}, {"element": "O", "depth_ang": 1.76, "neighbours_ang": "1 Ti at 1.859, 1 Ti at 1.989", "bader_charge_e": -1.23}, {"element": "Ti", "depth_ang": 1.92, "neighbours_ang": "1 O at 1.781, 1 O at 1.859, 1 O at 1.926, 1 O at 1.988, 1 O at 2.275", "bader_charge_e": 2.22}], "outermost_atoms_of_the_lower_face": [{"element": "Ba", "depth_ang": 0.0, "neighbours_ang": "1 O at 2.787, 2 O at 2.802, 4 O at 2.813, 1 O at 2.823, 4 Ti at 3.326", "bader_charge_e": 1.59}, {"element": "O", "depth_ang": 0.02, "neighbours_ang": "1 Ti at 1.771", "bader_charge_e": -1.21}, {"element": "Ba", "depth_ang": 0.09, "neighbours_ang": "4 O at 2.697, 4 O at 2.764", "bader_charge_e": 1.54}, {"element": "Ti", "depth_ang": 1.78, "neighbours_ang": "1 O at 1.771, 2 O at 1.955, 2 O at 2.048", "bader_charge_e": 2.26}, {"element": "Ti", "depth_ang": 1.78, "neighbours_ang": "1 O at 1.771, 2 O at 1.968, 2 O at 2.030", "bader_charge_e": 2.26}], "structure": {"cell_ang": [[7.943, 0.0, 0.0], [0.0, 7.943, 0.0], [0.0, 0.0, 29.0]], "atoms_ang": ["Ba -0.004 -0.003 6.432", "Ba -0.005 3.969 6.343", "Ba 3.967 -0.004 6.343", "Ba 3.970 3.970 10.298", "O -1.907 -1.909 6.363", "O -1.907 1.905 6.361", "O 1.906 -1.909 6.359", "O 1.906 1.904 6.358", "Ti -2.032 -2.030 8.126", "Ti -2.033 2.022 8.124", "Ti 2.019 -2.030 8.123", "Ti 2.019 2.022 8.121", "O -1.987 0.001 8.352", "O 0.006 -1.991 8.351", "O -1.931 3.971 8.358", "O 0.006 1.990 8.350", "O 1.994 0.001 8.349", "O 3.975 -1.934 8.358", "O 1.937 3.971 8.357", "O 3.975 1.933 8.357", "Ba 0.000 -0.001 10.308", "Ba 0.000 3.971 10.337", "Ba 3.971 -0.001 10.337", "Ba 3.971 3.971 14.486", "O -1.992 -1.993 10.558", "O -1.992 1.992 10.558", "O 1.993 -1.993 10.559", "O 1.993 1.992 10.559", "Ti -1.986 -1.986 12.352", "Ti -1.986 1.986 12.352", "Ti 1.986 -1.986 12.352", "Ti 1.986 1.986 12.352", "O -1.986 0.000 12.520", "O 0.000 -1.986 12.520", "O -1.986 3.971 12.520", "O 0.000 1.986 12.520", "O 1.986 0.000 12.520", "O 3.971 -1.986 12.520", "O 1.986 3.971 12.520", "O 3.971 1.986 12.520", "Ba 0.000 0.000 14.486", "Ba 0.000 3.971 14.486", "Ba 3.971 0.000 14.486", "Ba 3.982 3.979 18.639", "O -1.986 -1.986 14.652", "O -1.986 1.986 14.652", "O 1.986 -1.986 14.652", "O 1.986 1.986 14.652", "Ti -1.986 -1.986 16.470", "Ti -1.986 1.986 16.470", "Ti 1.986 -1.986 16.470", "Ti 1.986 1.986 16.470", "O -1.970 0.016 16.688", "O 0.014 -1.975 16.688", "O -1.969 3.989 16.685", "O 0.021 1.997 16.688", "O 2.002 0.009 16.688", "O 3.984 -1.973 16.684", "O 2.000 3.979 16.684", "O 3.994 1.996 16.685", "Ba 0.011 0.008 18.598", "Ba 0.011 3.979 18.651", "Ba 3.982 0.007 18.651", "Ba 3.983 3.980 22.522", "O -2.011 -1.990 18.829", "O -1.987 2.031 18.829", "O 2.010 -2.014 18.829", "O 2.035 2.007 18.829", "Ti -1.975 -1.833 20.602", "Ti -1.830 1.996 20.602", "Ti 1.854 -1.979 20.602", "Ti 1.999 1.850 20.602", "O -1.967 0.019 20.766", "O 0.002 -1.970 20.766", "O -2.002 3.871 21.007", "O 0.022 1.988 20.766", "O 1.991 -0.001 20.766", "O 4.093 -2.004 21.007", "O 2.025 4.090 21.007", "O 3.874 2.022 21.007"]}}, "notes_on_the_results": {"doubts": ["From either of two starts, a single point for PBEsol's value kept under half the moments of the state that it repeats, so it may be another magnetic state's.", "In r²SCAN this structure is unstable, or nearly so, even with no load: its lowest phonon is 3.83i THz at Γ, and its stiffness's least eigenvalue 73 GPa. So the values are those of a crystal that may distort only as far as its cell and symmetry allow.", "The narrow slab's relaxation reaches its held middle, whose bonds changed by up to 3.8% and whose forces reach 2.1 eV/Å. So a thicker slab may give a lower work.", "The narrow slab relaxed without the dipole correction, though its faces' levels differ by 4.8 eV. With it its ions would move a little, and those levels with them.", "The cut's two faces differ, and charge or a field can pass between them through so thin a slab. The work may then depend on its thickness. The rigid cut has no gap, as is usual for a polar cut, whose work may be much lower with a stepped cut in a larger cell than was searched.", "The wider slab's relaxation reaches its held middle, whose bonds changed by up to 2.6% and whose forces reach 1.0 eV/Å. So a thicker slab may give a lower work.", "HSE06 gave no result in the wider cell. Its run crashed, or ran out of time or memory."]}, "run_times": ["r²SCAN relaxation of the crystal, in VASP (5 atoms): 278 s on 16 vCPUs (AMD EPYC).", "a search of cuts and their faces on the learned potential PET-MAD (20 atoms): 232 s on 16 vCPUs (Intel Xeon).", "r²SCAN relaxation of a slab, in VASP, 4 runs (20 atoms): 847 to 2,393 s each on 16 vCPUs (AMD EPYC).", "r²SCAN trial of moments, in VASP, 5 runs (20 atoms): 430 to 894 s each on 16 vCPUs (AMD EPYC, Intel Xeon).", "r²SCAN relaxation of a slab, from a shake, in VASP (20 atoms): 1,773 s on 16 vCPUs (AMD EPYC).", "r²SCAN single point of a slab, in VASP, 4 runs (20 atoms): 189 to 1,190 s each on 16 vCPUs (AMD EPYC, Intel Xeon).", "r²SCAN single point of the closed cell, in VASP, 2 runs (20 atoms): 63 to 76 s each on 16 vCPUs (AMD EPYC).", "r²SCAN single point of a partly opened cut, in VASP, 10 runs (20 atoms): 99 to 750 s each on 16 vCPUs (AMD EPYC, Intel Xeon).", "PBEsol relaxation of the crystal, in VASP (5 atoms): 70 s on 16 vCPUs (AMD EPYC).", "PBEsol single point of the closed cell, in VASP (20 atoms): 140 s on 16 vCPUs (AMD EPYC).", "PBEsol single point of a slab, in VASP, 3 runs (20 atoms): 269 to 1,661 s each on 16 vCPUs (AMD EPYC).", "PBEsol single point of a partly opened cut, in VASP (20 atoms): 244 s on 16 vCPUs (AMD EPYC).", "r²SCAN+rVV10 single point of the closed cell, in VASP (20 atoms): 147 s on 16 vCPUs (AMD EPYC).", "r²SCAN+rVV10 single point of a slab, in VASP, 2 runs (20 atoms): 1,638 to 3,599 s each on 16 vCPUs (AMD EPYC).", "r²SCAN+rVV10 single point of a partly opened cut, in VASP (20 atoms): 217 s on 16 vCPUs (AMD EPYC).", "HSE06 single point of the closed cell, in VASP (20 atoms): 2,111 s on 32 vCPUs (AMD EPYC).", "HSE06 single point of a slab, in VASP, 2 runs (20 to 80 atoms): 3,828 to 27,165 s each on 32 vCPUs (AMD EPYC).", "r²SCAN single point of a slab, in VASP, 6 runs (20 to 80 atoms): 562 to 11,158 s each on 32 vCPUs (AMD EPYC, Intel Xeon).", "a search of faces in a wider cell on the learned potential PET-MAD, 6 runs (40 to 80 atoms): 2,317 to 15,071 s each on 16 vCPUs (AMD EPYC).", "r²SCAN relaxation of a slab, in VASP, 6 runs (40 to 80 atoms): 618 to 6,371 s each on 32 vCPUs (AMD EPYC, Intel Xeon).", "r²SCAN relaxation of a slab, from a shake, in VASP, 2 runs (40 to 80 atoms): 1,808 to 9,127 s each on 32 vCPUs (AMD EPYC, Intel Xeon).", "r²SCAN trial of moments, in VASP, 2 runs (40 atoms): 1,109 to 1,418 s each on 32 vCPUs (AMD EPYC).", "PBEsol single point of a slab, in VASP, 2 runs (80 atoms): 4,363 to 6,126 s each on 32 vCPUs (Intel Xeon).", "r²SCAN+rVV10 single point of a slab, in VASP, 2 runs (80 atoms): 6,699 to 14,818 s each on 32 vCPUs (AMD EPYC, Intel Xeon).", "a single point, in VASP, with no result as it passed its time limit: 36,004 s on 32 vCPUs (AMD EPYC).", "r²SCAN phonons and stiffness of the unstrained crystal, in VASP (20 atoms): 760 s on 32 vCPUs (Intel Xeon)."]}